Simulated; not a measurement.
{"formula": "Ca2Ir2Ge2B", "space_group": "C2/m", "property": "plasma frequency and Fermi velocity", "method": {"name": "r²SCAN", "program": "The DFT code and BoltzTraP2 26.3.1", "known_error": "In our tests on 28 metals, its plasma frequencies missed the measured ones by 13% in the median and were mostly too high, most of all in the magnets Fe and FeSn, at 1.7 and 2.6 times the measured."}, "notes": ["BoltzTraP2 interpolated the bands from 457 irreducible k-points. The sums over the Fermi surface are at 300 K, without spin–orbit coupling. The plasma frequency is Drude's, unscreened. All electrons are taken to have one mean free path λ, which isn't calculated. Correlations that make electrons heavier are left out."], "structure": {"cell": {"a": 11.108, "b": 4.248, "c": 7.145, "beta": 129.44}, "sites": [["Ca", "4i", 0.4344, 0, 0.1684], ["Ir", "4i", 0.2044, 0, 0.3116], ["Ge", "4i", 0.1561, 0, 0.6044], ["B", "2a", 0, 0, 0]], "relaxed_in": "r²SCAN", "starting_structure": "a guess, made by putting other elements into another crystal's structure, and relaxing or resizing it with learned potentials"}, "values": {"plasma_frequency_eV": 3.13, "rms_fermi_velocity_1e5_m_per_s": 5.41, "resistivity_times_mean_free_path_1e-16_ohm_m2": 31.2, "lowest_plasma_frequency_eV": 1.79, "highest_plasma_frequency_eV": 3.8, "resistivity_times_mean_free_path_along_best_axis_1e-16_ohm_m2": 22.8, "resistivity_times_mean_free_path_along_worst_axis_1e-16_ohm_m2": 67.6}, "ground_state": {"method": "r²SCAN", "program": "dft", "energy_above_hull_meV_per_atom": 0, "magnetic_order": "none"}, "notes_on_the_results": {"notes": ["The plasma frequency is 3.80 eV along b, 3.44 at 6° from the normal to the bc plane and 1.79 at 6° from c, with a root mean square of 3.13. On their own k-mesh, these sums have 0.24 states per eV and atom at the Fermi level.", "The resistivity times λ is 22.8 × 10⁻¹⁶ Ω m² along b, 26.5 at 4° from the normal to the bc plane and 67.6 at 4° from c, with a harmonic mean of 31.2."]}, "run_times": {"this_property": ["r²SCAN single point with band energies, 3 runs (7 atoms, 360 k-points): from 6 s (bands at 163 k-points) to 12 s (bands at 320 k-points) on 16 vCPUs (AMD EPYC), summing to 29 s.", "BoltzTraP2, band interpolation and Boltzmann transport, 2 runs (7 atoms, 3 bands): 5 s (163 irreducible k-points) and 6 s (457 irreducible k-points) on 4 vCPUs (AMD EPYC).", "Together these used 8.5 vCPU-minutes."]}}